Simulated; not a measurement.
{"formula": "Na4PbSi2Te6", "space_group": "C2", "property": "band gap", "method": {"name": "HSE06, without phonons or spin–orbit coupling, but for the values that name the coupling", "program": "dft", "known_error": "In our tests on 56 compounds of Tl, Pb or Bi, HSE06 without spin–orbit coupling missed the measured gap by 0.5 eV on average, and was usually too wide."}, "notes": ["HSE06's band edges were sought on its k-mesh, at points where the ground state's bands lie at or near their edges, and where its own levels pointed to a narrower gap. So a place that symmetry doesn't fix is usually taken from those bands, and is only rough.", "The change that spin–orbit coupling makes to the gap is from HSE06 made self-consistent with it.", "In our tests on 16 gaps under 4 eV, HSE06 with the coupling was 0.2 eV narrower than measured on average, and it can be 1 eV narrower in an ionic crystal.", "Coordinates of k are in the reciprocal axes of the conventional cell."], "values": {"band_gap_eV": 2.08, "gap_type": "indirect", "valence_top_at": "near k = (0.19, 0.18, 0.33)", "conduction_bottom_at": "near k = (0.63, 0, 0)", "least_direct_gap_eV": 2.38, "least_direct_gap_at": "zone-boundary point k = (0, 0, 0.5)", "band_gap_with_spin_orbit_eV": 1.78, "least_direct_gap_with_spin_orbit_eV": 2.13}, "structure": {"cell": {"a": 7.589, "b": 13.13, "c": 8.365, "beta": 107.63}, "sites": [["Na", "2a", 0, 0, 0], ["Na", "2a", 0, 0.3248, 0], ["Na", "2a", 0, 0.6605, 0], ["Na", "2b", 0, 0.4945, 0.5], ["Pb", "2b", 0, 0.1623, 0.5], ["Si", "4c", 0.0482, 0.8285, 0.6473], ["Te", "4c", 0.2344, 0.8297, 0.2562], ["Te", "4c", 0.2359, 0.6696, 0.7431], ["Te", "4c", 0.2411, 0.9852, 0.746]], "relaxed_in": "r²SCAN+rVV10", "starting_structure": "a guess, made by putting other elements into another crystal's structure, and relaxing or resizing it with learned potentials"}, "ground_state": {"method": "r²SCAN+rVV10", "program": "dft", "energy_above_hull_meV_per_atom": 0, "band_gap_eV": 1.78, "band_gap_with_spin_orbit_eV": 1.52, "magnetic_order": "none"}, "run_times": {"this_property": ["HSE06 single point with band energies, 2 runs (13 atoms): 28 s (12 k-points, bands at 5 k-points) and 49 s (3×3×3 k-mesh, bands at 9 k-points) on 16 vCPUs (Intel Xeon).", "HSE06+SOC single point with band energies (13 atoms, 12 k-points, bands at 5 k-points): 3.4 min on 32 vCPUs (Intel Xeon).", "Together these used 2.1 vCPU-hours."]}}